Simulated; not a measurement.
{"formula": "PbZr3O8", "space_group": "I-42m", "property": "infrared spectrum", "method": {"name": "r²SCAN, from the harmonic vibrations at Γ and the Born charges", "program": "dft", "known_error": "In our tests of r²SCAN on 200 measured infrared and Raman lines of 41 crystals, half of the frequencies were within 1.6% and nine in ten within 7%, soft ones worst, but no intensity was compared with a measurement."}, "notes": ["By symmetry, the optical modes are 4A1 + 3B1, seen in Raman spectra alone; 6B2 + 9E, seen in both Raman and infrared spectra; and 2A2, seen in neither.", "Only a few kinds of bond are examined in naming a mode's motion, so it may also stretch others.", "The lines are at their harmonic, transverse frequencies. Stability away from Γ wasn't calculated. Intensities are areas, averaged over directions and for a mole of the formula as it's written. A relative one has the largest as 100, and is null where symmetry forbids the line. Brackets give the direction of the field that is absorbed. Only the main shares of the kinetic energy are given.", "The values leave out spin–orbit coupling.", "The remaining notes are on the crystal's structure and ground state.", "The gap in r²SCAN is typically 20 to 30% too narrow, by our tests."], "caution": "Some of these results are doubtful; see the notes after them.", "structure": {"cell": {"a": 5.143, "c": 10.653}, "sites": [["Pb", "2a", 0, 0, 0], ["Zr", "2b", 0, 0, 0.5], ["Zr", "4d", 0, 0.5, 0.25], ["O", "8i", 0.2284, 0.2284, 0.3429], ["O", "8i", 0.2474, 0.2474, 0.0982]], "relaxed_in": "r²SCAN", "starting_structure": "a guess, made by putting other elements into another crystal's structure, and relaxing or resizing it with learned potentials"}, "values": {"infrared_active_lines": 15, "strongest_line_cm-1": 416, "its_intensity_km_per_mol": 3602, "total_intensity_km_per_mol": 14119, "highest_polar_longitudinal_frequency_cm-1": 702, "lines": [{"frequency_cm-1": 49, "symmetry": "B2 (∥ c)", "relative_intensity": 1, "raman_active": true, "kinetic_energy": "Pb 47%, Zr 29%, O 24%"}, {"frequency_cm-1": 73, "symmetry": "E (⊥ c)", "relative_intensity": 68, "raman_active": true, "kinetic_energy": "O 83%, Pb 15%"}, {"frequency_cm-1": 114, "symmetry": "B1", "relative_intensity": null, "raman_active": true, "kinetic_energy": "Zr 71%, O 29%"}, {"frequency_cm-1": 122, "symmetry": "A2", "relative_intensity": null, "raman_active": false, "kinetic_energy": "O 100%", "motion": "stretches Zr–O"}, {"frequency_cm-1": 129, "symmetry": "E (⊥ c)", "relative_intensity": 12, "raman_active": true, "kinetic_energy": "Zr 67%, Pb 24%"}, {"frequency_cm-1": 202, "symmetry": "A1", "relative_intensity": null, "raman_active": true, "kinetic_energy": "O 100%"}, {"frequency_cm-1": 211, "symmetry": "E (⊥ c)", "relative_intensity": 6, "raman_active": true, "kinetic_energy": "Zr 72%, Pb 19%"}, {"frequency_cm-1": 240, "symmetry": "E (⊥ c)", "relative_intensity": 0, "raman_active": true, "kinetic_energy": "Zr 84%"}, {"frequency_cm-1": 251, "symmetry": "B2 (∥ c)", "relative_intensity": 13, "raman_active": true, "kinetic_energy": "Zr 62%, O 38%"}, {"frequency_cm-1": 270, "symmetry": "B2 (∥ c)", "relative_intensity": 5, "raman_active": true, "kinetic_energy": "O 47%, Zr 40%"}, {"frequency_cm-1": 281, "symmetry": "B1", "relative_intensity": null, "raman_active": true, "kinetic_energy": "O 71%, Zr 29%"}, {"frequency_cm-1": 312, "symmetry": "A1", "relative_intensity": null, "raman_active": true, "kinetic_energy": "O 100%"}, {"frequency_cm-1": 342, "symmetry": "B2 (∥ c)", "relative_intensity": 81, "raman_active": true, "kinetic_energy": "O 81%, Zr 16%", "motion": "stretches Zr–O"}, {"frequency_cm-1": 370, "symmetry": "E (⊥ c)", "relative_intensity": 9, "raman_active": true, "kinetic_energy": "O 97%"}, {"frequency_cm-1": 416, "symmetry": "E (⊥ c)", "relative_intensity": 100, "raman_active": true, "kinetic_energy": "O 87%", "motion": "stretches Zr–O"}, {"frequency_cm-1": 454, "symmetry": "E (⊥ c)", "relative_intensity": 7, "raman_active": true, "kinetic_energy": "O 91%", "motion": "stretches Zr–O"}, {"frequency_cm-1": 486, "symmetry": "E (⊥ c)", "relative_intensity": 88, "raman_active": true, "kinetic_energy": "O 92%", "motion": "stretches Zr–O"}, {"frequency_cm-1": 555, "symmetry": "B2 (∥ c)", "relative_intensity": 0, "raman_active": true, "kinetic_energy": "O 92%"}, {"frequency_cm-1": 560, "symmetry": "B1", "relative_intensity": null, "raman_active": true, "kinetic_energy": "O 99%", "motion": "stretches Zr–O"}, {"frequency_cm-1": 601, "symmetry": "A1", "relative_intensity": null, "raman_active": true, "kinetic_energy": "O 100%"}, {"frequency_cm-1": 621, "symmetry": "B2 (∥ c)", "relative_intensity": 0, "raman_active": true, "kinetic_energy": "O 98%", "motion": "stretches Pb–O and Zr–O"}, {"frequency_cm-1": 653, "symmetry": "E (⊥ c)", "relative_intensity": 0, "raman_active": true, "kinetic_energy": "O 98%"}, {"frequency_cm-1": 671, "symmetry": "A1", "relative_intensity": null, "raman_active": true, "kinetic_energy": "O 100%"}, {"frequency_cm-1": 685, "symmetry": "A2", "relative_intensity": null, "raman_active": false, "kinetic_energy": "O 100%", "motion": "stretches Zr–O"}]}, "ground_state": {"method": "r²SCAN", "program": "dft", "energy_above_hull_meV_per_atom": 45, "magnetic_order": "none"}, "notes_on_the_results": {"notes": ["The second strongest line, at 486 cm⁻¹, is 88% as strong as the strongest, so a small error could make them change places.", "The Born charges, as means over directions and each element's atoms, are 4.55 for Pb, 5.50 for Zr and −2.63 for O. A line's dipole needn't follow from the mean Born charges, since their principal values run from −3.87 to −1.84 for O."]}, "run_times": {"this_property": ["r²SCAN DFPT Γ-point phonons, permittivity and Born charges with their ground state (12 atoms, 147 k-points, further k-points of its own for the field's response): 35 s on 16 vCPUs (AMD EPYC)."]}}